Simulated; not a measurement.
{"property": "local vibrational modes of a defect", "host": "wurtzite GaN", "formula": "GaN", "defect": "B on a site of Ga paired with Li on a site of Ga", "symbol": "B_Ga–Li_Ga", "charge": "-2", "space_group_of_the_host": "P6_3mc", "series": ["Local modes of B on a site of Ga paired with another defect, in wurtzite GaN", "Local modes of B_Ga–Li_Ga in wurtzite GaN, by charge", "Local modes of B_Ga–Li_Ga(-2) across hosts"], "method": "Every value is calculated by DFT, and not measured, in the plane-wave PAW program VASP 6.6.1, and is in the meta-GGA r²SCAN unless it's under another method's name. The cell has 72 sites, on the lattice of r²SCAN in our DFT code, with one mean-value k-point, a cutoff of 500 eV and the PAW files B_GW, Ga_d_GW, Li_sv_GW and N_GW_new. Its charge has a uniform background, and its forces no correction for that. Each run began with a rough one in PBEsol, from neutral atoms, whose mismatch in charge can set off a BRMIX warning there. The form and spin that it starts from were the lowest at this charge in HSE06, in a search of many sites, shapes and spins in our DFT code, on an earlier build, in which this charge is stable for some Fermi levels. That leaves out states whose carrier spreads into the host's bands. Such a search misses a lower form in about 4% of cases. r²SCAN relaxed that start, and moved the light atom (B#1) by ±0.02 Å along three axes. The other force constants began as the perfect supercell's in r²SCAN, with guessed springs for new bonds. Those that a local mode needs were then calculated, by further moves along it, until at least 95% of it lay along calculated moves. That analysis is by our own code. To compare methods, the screened hybrid HSE06 and the GGAs PBEsol and RPBE were each set to relax the defect in that cell, and to move it there along the highest of those modes, up to three (only the highest of a degenerate set), allowing for a small change in their shape. All keep that one lattice. Each method's own would change its values. There is no dispersion term, spin–orbit coupling, temperature or zero-point expansion of the lattice.", "lab_check": "For modes of heavier atoms, r²SCAN passed a check against 45 measured lines in semiconductors, with none in an oxide. It found no mode for one. Its harmonic values of the rest were 2.0% off on average and 9% at worst, and its changes between defects in one host were 8% off, with the right sign in 269 of the 270 that were over 3%. HSE06 was about 2% off, and PBEsol and RPBE 3 to 4% too low. Over both H and heavier atoms, 45 isotope shifts were 4.6% off. Most of the measured lines were read in abstracts, reviews and tables, and no mode in a gap of the host's bands was among them.", "known_error": "In 95 defects in oxides, nitrides and other crystals with wide gaps, a cell of about twice this size changed local modes by 0.5% on average and 2.6% at most, but for one that relaxed otherwise. A 2×2×2 k-mesh changed those of about 120 defects by 0.2% on average and 3% at most. Harder PAW files at 950 eV changed 115 defects' modes by 0.5% on average and 7% at most. Moving every atom changed three defects' by at most 0.2%. A mode near a band's edge can count as local in one cell and not in another, and one can be missed if it's weakly localised, above all in a gap, or if it lies mostly on a displaced neighbour. Under 1,000 cm⁻¹ HSE06's values, which come from its forces, are now and then rough. ", "definitions": "A local mode here lies outside the perfect crystal's phonon bands (over 1% above their top, or in a gap and 2.5% clear of them), and has at least 30% of its kinetic energy on the light atoms and their neighbours. The defect's other atoms may have modes of their own, which are given apart, and only where they were calculated and lie over 2% above the bands. The point group is that of the atoms within about 3 Å of the defect, to 0.05 Å. Modes that it makes degenerate are given as one, at their mean, since the cell's shape and its k-points can split them, and can lower the point group too. Wavenumbers are harmonic unless they're called anharmonic, and are for each element's commonest isotope. Whether a mode shows in infrared absorption or Raman scattering isn't calculated. A light atom's force constants and own wavenumbers are with every other atom held, along its three principal axes, and aren't lines of a spectrum. Its quartiles are those of the wavenumbers among which its kinetic energy along that axis is shared once all atoms move. Inside the host's bands these are rough, since they rest mostly on the perfect crystal's force constants, and are no sharp lines. A small v is a vacancy.", "notes": ["The partly guessed force constants suggest a further mode above the host's bands, on the defect's other atoms, and higher than the local modes. It wasn't calculated, and may be false.", "HSE06 has no value for a mode that may mix strongly with others in that method, or that it found unstable.", "PBEsol has no value for a mode that may mix strongly with others in that method, or that it found unstable.", "RPBE has no value for a mode that may mix strongly with others in that method, or that it found unstable."], "structure_in_r²SCAN": {"shape": "One B lies on a 4-fold site of Ga, with 4 N at 1.55 to 1.71 Å. One Li lies on a 4-fold site of Ga, with 4 N at 2.01 to 2.14 Å. Those two atoms are 3.13 Å apart.", "point_group": "C1", "atoms_Å": {"B#1": "0.000 0.000 0.000", "N#2": "-0.052 1.456 -0.536", "N#3": "-1.352 -0.868 -0.522", "N#4": "1.387 -0.820 -0.528", "N#5": "0.023 -0.032 1.714", "Li#6": "1.616 2.676 0.029", "N#7": "1.638 2.737 2.051"}, "largest_force_left_eV/Å": 0.009}, "electrons_in_r²SCAN": {"net_spin_μB": 0, "least_gap_within_one_spin_at_the_k_point_eV": 3.25, "energies_of_other_net_spins_above_it_unrelaxed_eV": {"2 μB": 3.29}}, "top_of_the_host's_phonon_bands_in_r²SCAN": "742 cm⁻¹, from the force constants of a perfect cell of 156 sites. Those lack the long-range field of the longest longitudinal optical waves, which may lie higher, or in a gap. Without that field a gap among the optical bands can also close, and a mode in it then isn't listed.", "local_modes": [{"r²SCAN_wavenumber_cm⁻¹": 859, "degeneracy": 1, "lies": "16% above the host's phonon bands", "motion": "It mainly stretches N#2–B#1.", "shares_of_its_kinetic_energy": {"B#1": 0.5, "N#2": 0.33, "N#5": 0.03, "N#3": 0.03, "N#4": 0.03}, "moves_for_a_longest_of_1": {"B#1": "0.06 -0.94 0.34", "N#2": "-0.11 0.66 -0.28", "N#3": "-0.15 0.09 -0.12", "N#4": "0.14 0.07 -0.13", "N#5": "-0.02 0.18 0.13", "Li#6": "0.06 0.00 0.03"}, "changes_of_bonds_with_those_moves": {"B#1–N#2": 1.71, "B#1–N#3": -0.22, "B#1–N#4": -0.28, "B#1–N#5": -0.24}, "direction_of_B#1's_move": "70° from the c axis", "isotopes_in_r²SCAN": [{"change": "¹⁰B in place of ¹¹B at B#1", "wavenumber_cm⁻¹": 882, "shift_cm⁻¹": 22.0}, {"change": "¹⁵N in place of ¹⁴N at N#2", "wavenumber_cm⁻¹": 851, "shift_cm⁻¹": -9.0}], "by_method_cm⁻¹": {"r²SCAN": 859, "HSE06": 873, "PBEsol": 850, "RPBE": 855}, "methods'_range_as_%_of_their_mean": 2.6}, {"r²SCAN_wavenumber_cm⁻¹": 771, "degeneracy": 1, "lies": "4% above the host's phonon bands, but so near them that the longest longitudinal optical waves, which the cell lacks, may reach it", "shares_of_its_kinetic_energy": {"N#2": 0.26, "B#1": 0.24, "N#3": 0.1, "N#4": 0.05, "N#7": 0.05, "N#5": 0.04}, "moves_for_a_longest_of_1": {"B#1": "-0.53 0.24 0.82", "N#2": "0.49 -0.28 -0.73", "N#3": "0.27 -0.14 -0.47", "N#4": "-0.13 0.21 -0.32", "N#5": "0.28 -0.20 0.15", "Li#6": "-0.07 -0.02 0.07", "N#7": "0.30 0.25 0.01"}, "changes_of_bonds_with_those_moves": {"B#1–N#4": 0.69, "B#1–N#5": -0.65}, "direction_of_B#1's_move": "35° from the c axis", "isotopes_in_r²SCAN": [{"change": "¹⁰B in place of ¹¹B at B#1", "wavenumber_cm⁻¹": 781, "shift_cm⁻¹": 10.0}, {"change": "¹⁵N in place of ¹⁴N at N#2", "wavenumber_cm⁻¹": 765, "shift_cm⁻¹": -6.1}], "by_method_cm⁻¹": {"r²SCAN": 771, "HSE06": 780, "PBEsol": 749, "RPBE": 757}, "methods'_range_as_%_of_their_mean": 4.0}, {"r²SCAN_wavenumber_cm⁻¹": 506, "degeneracy": 1, "lies": "in the gap between the host's phonon bands, from 342 to 538 cm⁻¹", "shares_of_its_kinetic_energy": {"B#1": 0.26, "N#4": 0.22, "N#2": 0.14, "N#5": 0.13, "N#3": 0.04, "Li#6": 0.03}, "moves_for_a_longest_of_1": {"B#1": "0.95 0.30 0.05", "N#2": "-0.53 -0.06 -0.39", "N#3": "-0.07 -0.33 -0.05", "N#4": "-0.06 0.76 0.30", "N#5": "0.46 0.41 0.08", "Li#6": "-0.09 -0.34 0.21", "N#7": "-0.02 0.01 0.09"}, "changes_of_bonds_with_those_moves": {"B#1–N#2": -0.15, "B#1–N#3": 1.17, "B#1–N#4": -1.12}, "direction_of_B#1's_move": "87° from the c axis", "isotopes_in_r²SCAN": [{"change": "¹⁰B in place of ¹¹B at B#1", "wavenumber_cm⁻¹": 512, "shift_cm⁻¹": 6.9}]}, {"r²SCAN_wavenumber_cm⁻¹": 498, "degeneracy": 1, "lies": "in the gap between the host's phonon bands, from 342 to 538 cm⁻¹", "motion": "It's mostly a motion of other atoms, with under a tenth of its kinetic energy on B#1.", "shares_of_its_kinetic_energy": {"N#3": 0.24, "N#4": 0.15, "Li#6": 0.11, "N#7": 0.1, "N#2": 0.08, "B#1": 0.08, "N#5": 0.04}, "moves_for_a_longest_of_1": {"B#1": "0.54 -0.34 0.12", "N#2": "0.50 -0.14 0.27", "N#3": "-0.86 -0.38 -0.35", "N#4": "-0.76 -0.18 0.11", "N#5": "0.06 -0.37 -0.19", "Li#6": "-0.07 0.15 -0.92", "N#7": "-0.02 -0.06 0.64"}, "changes_of_bonds_with_those_moves": {"B#1–N#2": 0.14, "B#1–N#3": 1.28, "B#1–N#4": -1.14, "B#1–N#5": -0.31}, "isotopes_in_r²SCAN": [{"change": "¹⁰B in place of ¹¹B at B#1", "wavenumber_cm⁻¹": 500, "shift_cm⁻¹": 2.2}]}, {"r²SCAN_wavenumber_cm⁻¹": 486, "degeneracy": 1, "lies": "in the gap between the host's phonon bands, from 342 to 538 cm⁻¹", "motion": "It mainly stretches N#5–B#1.", "shares_of_its_kinetic_energy": {"B#1": 0.33, "N#5": 0.28, "N#3": 0.09, "N#4": 0.07, "N#7": 0.03}, "moves_for_a_longest_of_1": {"B#1": "0.02 -0.29 -0.96", "N#2": "0.12 0.01 -0.14", "N#3": "0.43 0.19 0.00", "N#4": "-0.39 0.11 -0.08", "N#5": "0.07 -0.01 0.81", "Li#6": "-0.05 0.04 -0.28", "N#7": "0.00 0.02 0.26"}, "changes_of_bonds_with_those_moves": {"B#1–N#3": -0.87, "B#1–N#4": -0.8, "B#1–N#5": 1.76}, "direction_of_B#1's_move": "17° from the c axis", "isotopes_in_r²SCAN": [{"change": "¹⁰B in place of ¹¹B at B#1", "wavenumber_cm⁻¹": 494, "shift_cm⁻¹": 7.9}, {"change": "¹⁵N in place of ¹⁴N at N#5", "wavenumber_cm⁻¹": 482, "shift_cm⁻¹": -4.0}]}, {"r²SCAN_wavenumber_cm⁻¹": 475, "degeneracy": 1, "lies": "in the gap between the host's phonon bands, from 342 to 538 cm⁻¹", "shares_of_its_kinetic_energy": {"N#4": 0.17, "B#1": 0.17, "N#3": 0.15, "N#2": 0.12, "N#5": 0.11}, "moves_for_a_longest_of_1": {"B#1": "0.50 -0.70 0.51", "N#2": "0.04 -0.70 0.29", "N#3": "0.55 -0.50 0.39", "N#4": "0.72 -0.45 0.28", "N#5": "0.41 -0.42 0.41", "Li#6": "0.31 0.09 0.12", "N#7": "-0.02 -0.01 0.11"}, "changes_of_bonds_with_those_moves": {"B#1–N#4": 0.13, "B#1–N#5": -0.11}, "isotopes_in_r²SCAN": [{"change": "¹⁰B in place of ¹¹B at B#1", "wavenumber_cm⁻¹": 478, "shift_cm⁻¹": 3.2}]}, {"r²SCAN_wavenumber_cm⁻¹": 466, "degeneracy": 1, "lies": "in the gap between the host's phonon bands, from 342 to 538 cm⁻¹", "shares_of_its_kinetic_energy": {"N#5": 0.21, "B#1": 0.21, "N#4": 0.18, "N#3": 0.13, "N#2": 0.06}, "moves_for_a_longest_of_1": {"B#1": "-0.53 0.21 0.82", "N#2": "-0.26 0.05 0.41", "N#3": "-0.32 0.17 0.59", "N#4": "-0.51 0.16 0.62", "N#5": "-0.27 0.28 0.82", "Li#6": "0.06 0.00 -0.06"}, "direction_of_B#1's_move": "35° from the c axis", "isotopes_in_r²SCAN": [{"change": "¹⁰B in place of ¹¹B at B#1", "wavenumber_cm⁻¹": 469, "shift_cm⁻¹": 3.2}]}, {"r²SCAN_wavenumber_cm⁻¹": 370, "degeneracy": 1, "lies": "in the gap between the host's phonon bands, from 342 to 538 cm⁻¹", "shares_of_its_kinetic_energy": {"N#2": 0.38, "Li#6": 0.15, "B#1": 0.11, "N#3": 0.03}, "moves_for_a_longest_of_1": {"B#1": "0.39 0.46 0.10", "N#2": "0.76 0.60 0.27", "N#3": "0.12 0.26 -0.01", "N#4": "0.13 0.14 0.04", "N#5": "0.09 0.12 0.06", "Li#6": "0.71 0.47 0.22", "N#7": "0.00 0.02 0.11"}, "changes_of_bonds_with_those_moves": {"B#1–N#3": 0.35}, "isotopes_in_r²SCAN": [{"change": "¹⁰B in place of ¹¹B at B#1", "wavenumber_cm⁻¹": 372, "shift_cm⁻¹": 1.8}, {"change": "¹⁵N in place of ¹⁴N at N#2", "wavenumber_cm⁻¹": 365, "shift_cm⁻¹": -5.0}]}], "light_atoms_in_r²SCAN": [{"atom": "B#1", "neighbours_Å": {"N#2": 1.553, "N#3": 1.69, "N#4": 1.696, "N#5": 1.715}, "principal_axes": [{"axis": "0.07 -0.94 0.33", "force_constant_eV/Å²": 21.0, "own_wavenumber_cm⁻¹": 721, "quartiles_cm⁻¹": [500, 860, 860]}, {"axis": "0.75 -0.17 -0.63", "force_constant_eV/Å²": 13.7, "own_wavenumber_cm⁻¹": 582, "quartiles_cm⁻¹": [470, 510, 720]}, {"axis": "0.65 0.29 0.70", "force_constant_eV/Å²": 12.7, "own_wavenumber_cm⁻¹": 559, "quartiles_cm⁻¹": [470, 510, 660]}]}], "bonds_by_method_Å": {"B#1–N#2": {"r²SCAN": 1.553, "HSE06": 1.558, "PBEsol": 1.561, "RPBE": 1.56}}, "host_crystal": {"primitive_cell_Å": ["3.1839 0.0000 0.0000", "-1.5920 2.7574 0.0000", "0.0000 0.0000 5.1846"], "supercell_matrices": {"72 sites": [[-2, 1, 1], [2, -1, 1], [3, 3, 1]]}}, "run_times": ["r²SCAN relaxation, force constants and local modes, in VASP, in the small cell (72 atoms): 8,786 s on 16 vCPUs (AMD EPYC).", "HSE06 relaxation and displacements, in VASP, in the small cell (72 atoms): 3,081 s on 32 vCPUs (Intel Xeon).", "PBEsol relaxation and displacements, in VASP, in the small cell (72 atoms): 453 s on 16 vCPUs (Intel Xeon).", "RPBE relaxation and displacements, in VASP, in the small cell (72 atoms): 693 s on 16 vCPUs (AMD EPYC).", "r²SCAN single point at another spin, in VASP, in the small cell (72 atoms): 281 s on 16 vCPUs (Intel Xeon)."]}